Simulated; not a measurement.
{"reaction": "ZnCl2 + Si2H6 → Zn(SiH3)Cl + SiH3Cl", "what": "Silylation in the gas: Cl on Zn changes places with SiH3 on the Si of Si2H6.", "about": "One reaction of two uncharged molecules in the gas. The first is a precursor for atomic layer or chemical vapour deposition, a fragment of one or the product of its earlier exchanges, and the other a co-reactant, etchant, by-product or radical that it may meet. Such reactions run where doses overlap, and are only analogues of those on a surface. The reaction was listed by rule, so the same pair may react faster in another way, and its molecules may never have been made. Each is taken as a monomer, though some, such as BH3 and many of Al's, dimerise. Formulas show which atoms are joined, and no multiple bonds.", "method": {"program": "PySCF 2.15.1, in Gaussian basis sets with density fitting. Elements beyond Kr have scalar-relativistic core potentials, and lighter ones no relativity.", "search": "The learned potential OrbMol-v2 searched each molecule's shapes, conformers and spins. It sought the path from random guesses with the bonds half made, and by drawing the free molecules together, and followed each saddle down on both sides. Isomers of one complex are taken to interconvert freely.", "structures": "The lowest few forms of each molecule and the lowest path's saddles were relaxed in ωB97X-D3(BJ), in def2-TZVP with def2-SVP on C and H. So were that path's intermediates, and the reactants' complex and the deepest one where the potential binds them by over 34 kJ/mol, in one whole spin. That functional also gave the harmonic vibrations (by finite differences), the dipoles, the Mayer bond orders and the Hirshfeld charges, whose free atoms are spherical, spin-restricted Hartree–Fock ones.", "energies": "Single points on those structures in def2-TZVPD, with no counterpoise correction. ωB97M-V is the main method, and each molecule has the spin that is lowest in it. Open shells are unrestricted, and so is a singlet saddle, pair's complex or molecule with a partly filled d shell, where ωB97X-D3(BJ) finds that lower. Those states were tested for stability only in that functional, from which the others start. The d⁰ molecules of Cr, Ru and Os were tested too, unless a doubt says otherwise, but are taken as open shells only where all four functionals prefer that by 8 kJ/mol or more, since exact exchange favours it. Other singlet molecules are restricted and untested. r²SCAN has no exact exchange, and usually puts barriers too low. Spin–orbit coupling is left out, but for the levels of free O, OH and halogen atoms, which are from separate first-order PBE0 runs in our DFT code.", "CCSD(T)": "On restricted Hartree–Fock orbitals with a frozen core, in def2-TZVPP, plus MP2's change on going to def2-QZVPP. It isn't extrapolated to a complete basis. Transition metals' outer s and p shells, and the d shells of Ga to Br and In to I, are correlated in these valence bases with no counterpoise correction, which overbinds their saddles and complexes (by up to 26 kJ/mol, or 39%, in a few tests in MP2).", "thermal_terms": "Ideal gases at 1 bar, of rigid rotors with unscaled harmonic vibrations, each in one conformer. The entropy of modes under about 100 cm⁻¹ is damped by Grimme's formula. All the methods share these terms.", "rates": "Transition-state theory from the free reactants over each saddle, with Eckart's tunnelling. That is in series with their meeting, as hard spheres 5 Å across, and with the products' parting, by detailed balance with such a meeting (or for a single product, with its falling apart at kT/h). They're forward rates, in the limit of high pressure, with any complex in a steady state. An error of 10 kJ/mol changes one eightfold at 300 °C. The shared entropies' error can be tenfold too, and isn't in the spread."}, "known_errors": ["Against measurements on small molecules, ωB97M-V missed three of our five marks. Its reaction enthalpies are off by 7 kJ/mol on average (8%) in 27 cases with no transition metal, which passed, and by 20 (24%) in 14 with one, which missed. Its 16 rates of abstraction are off threefold on average, which passed. Its 12 other rates are off twentyfold, and their changes between like cases by 106%, which missed. The worst are its only two of transition metals: Ti(NMe2)4 with NH3 is ten million times too slow, for no known reason, and Fe(CO)4 with H2, which changes spin, 20,000 times too fast. Its 20 activation energies are off by 7 kJ/mol (42%), which missed. In that order CCSD(T), which lacks that Ti case, is off by 6%, 16%, elevenfold, eightfold and 21%. Four more cases have no calculated rate. Nearly all the rates are of silanes and germanes, and none is of Mo, W, Ru, Rh or Ir, nor of an exchange between centres, a silylation, an addition to an oxo or a transfer of O.", "In 47 random cases with a rate, most of them small, a separate search from other random starts gave one over ten times higher in 1 (2%), by 300,000 times, and over ten times lower in 2.", "DFT refines only the potential's lowest saddle for a stage, unless that fails. "], "molecules": {"ZnCl2": {"spin": "singlet", "reacting_bonds": ["Zn–Cl 2.08 Å, order 1.10"], "charges_e": ["Zn +0.56"], "dipole_D": 0.03, "symmetry_number": 2}, "Si2H6": {"spin": "singlet", "reacting_bonds": ["Si–Si 2.33 Å, order 0.95"], "charges_e": ["Si +0.20"], "dipole_D": 0.0, "symmetry_number": 6}, "Zn(SiH3)Cl": {"spin": "singlet", "reacting_bonds": ["Zn–Si 2.34 Å, order 0.98"], "charges_e": ["Zn +0.42"], "dipole_D": 2.04, "symmetry_number": 3}, "SiH3Cl": {"spin": "singlet", "reacting_bonds": ["Si–Cl 2.05 Å, order 1.13"], "charges_e": ["Si +0.34"], "dipole_D": 1.34, "symmetry_number": 3}}, "reaction_enthalpy_at_298_K_kJ_mol": {"ωB97M-V": -8.9, "PW6B95-D3(BJ)": -5.0, "PBE0-D3(BJ)": -1.6, "r²SCAN-D4": -4.1, "CCSD(T)": 2.1, "range": "11.0 kJ/mol, of values near zero", "signs": "differ"}, "of_which_zero_point_kJ_mol": 1.6, "reaction_entropy_at_298_K_J_mol_K": 12.0, "ωB97M-V_reaction_free_energy_at_1_bar_kJ_mol": {"100 °C": -13.3, "200 °C": -14.2, "300 °C": -15.0, "400 °C": -15.6}, "paths": [{"whole_spin": "singlet", "tries": 240, "path": "The lowest found. A lower one may exist.", "stages": [{"saddle_between": "the reactants' complex and the products' complex, by descents in DFT", "imaginary_mode_cm-1": "263i", "enthalpy_over_the_free_reactants_at_298_K_kJ_mol": {"ωB97M-V": 116.2, "PW6B95-D3(BJ)": 104.7, "PBE0-D3(BJ)": 104.2, "r²SCAN-D4": 100.3, "CCSD(T)": 123.4, "range": "23.1 kJ/mol, 21% of their mean size", "signs": "agree"}, "of_which_zero_point_kJ_mol": 4.7, "entropy_at_298_K_J_mol_K": -138.0, "parting": ["Zn–Cl 2.37 Å, order 0.51", "Si–Si 2.66 Å, order 0.48"], "forming": ["Zn–Si 2.44 Å, order 0.61", "Si–Cl 2.33 Å, order 0.65"], "other_bonds_between_the_two": ["Zn–Si 2.61 Å, order 0.30"], "charge_on_the_first_reactants_atoms_e": -0.06, "structure_Å": "Zn 0.00 0.00 0.00; Cl -2.00 -0.64 -0.31; Cl 1.25 1.45 -1.41; Si 1.58 0.31 1.83; H 1.87 -0.86 2.69; H 0.55 1.20 2.45; H 2.80 1.16 1.68; Si 2.52 -0.32 -0.57; H 3.67 0.25 -1.31; H 1.74 -1.35 -1.30; H 3.20 -1.07 0.53"}]}], "rates": {"°C": [100, 200, 300, 400], "log10_rate_constant_cm3_per_molecule_and_s": {"ωB97M-V": [-29.9, -26.4, -24.0, -22.3], "PW6B95-D3(BJ)": [-28.3, -25.1, -23.0, -21.4], "PBE0-D3(BJ)": [-28.2, -25.0, -22.9, -21.4], "r²SCAN-D4": [-27.7, -24.6, -22.6, -21.1], "CCSD(T)": [-30.9, -27.2, -24.7, -22.9], "range": [3.2, 2.6, 2.1, 1.8]}, "ωB97M-V_log10_chance_per_collision": [-20.5, -16.9, -14.6, -13.0], "ωB97M-V_limited_at_300_°C_by": "a saddle", "ωB97M-V_tunnelling_factor_at_the_highest_saddle": [1.0, 1.0, 1.0, 1.0]}, "run_times": ["search over shapes, conformers and spins, with the learned potential OrbMol-v2, 4 runs (3 to 8 atoms): 11 to 16 s each on 4 vCPUs (AMD EPYC, Intel Xeon).", "ωB97X-D3(BJ) relaxations and vibrations, and single points in four functionals, in PySCF, 4 runs (3 to 8 atoms): 37 to 130 s each on 4 vCPUs (AMD EPYC, Intel Xeon).", "search for a reaction's path, with the learned potential OrbMol-v2, 2 runs (11 atoms): 307 to 429 s each on 16 vCPUs (AMD EPYC).", "ωB97X-D3(BJ) saddle search and vibrations, and single points in four functionals, in PySCF (11 atoms): 1,277 s on 8 vCPUs (AMD EPYC).", "CCSD(T) in a triple-zeta basis, and MP2 in that and a quadruple-zeta one, in PySCF (11 atoms): 1,237 s on 16 vCPUs (AMD EPYC).", "CCSD(T) in a triple-zeta basis, and MP2 in that and a quadruple-zeta one, in PySCF, 3 runs (3 to 8 atoms): 24 to 117 s each on 4 vCPUs (AMD EPYC, Intel Xeon).", "CCSD(T) in a triple-zeta basis, and MP2 in that and a quadruple-zeta one, in PySCF (6 atoms): 156 s on 8 vCPUs (AMD EPYC)."]}